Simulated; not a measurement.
{"series": "added HCl, on bare rutile SnO₂(110)", "what_changes": "the coverage", "about": "These values are gathered from the members' own records, and the series may have further members that aren't given here. A pair of members is compared in the methods that have both. The methods disagree on it if two put it in opposite orders, each by more than any stated margin, and it's otherwise too close to tell if one is within that margin. Signs are counted likewise. A percentage is null where the mean size is within the margin. Agreement between methods doesn't show that they're right.", "quantities": [{"quantity": "the mean energy of HCl(g) → HCl(surface, split or whole), in eV", "methods_and_checks": ["r²SCAN+rVV10, on the lowest structures that a search on learned potentials and DFT's relaxations found. A mean or a change counts from the starting surface. RPBE, rev-vdW-DF2 and HSE06 are single points on the r²SCAN+rVV10 structures and lattice, and of those only rev-vdW-DF2 has dispersion. The cell keeps the untreated lattice, so a modified layer can be strained. Energies have no zero-point, thermal or spin–orbit terms, and none is a barrier. These values haven't been checked against measurements."], "members": [{"member": "0.8 per nm², or 1/6 for each (1×1) cell of the unreconstructed face", "note": "The added atoms lie on the surface, and break none of its back bonds. Still whole: 0 of the 1 HCl.", "r²SCAN+rVV10": -2.47, "RPBE": -1.54, "rev-vdW-DF2": -2.12, "HSE06": -2.16}, {"member": "1.6 per nm², or 1/3 for each (1×1) cell of the unreconstructed face", "note": "The added atoms lie on the surface, and break none of its back bonds. Still whole: 0 of the 2 HCl.", "r²SCAN+rVV10": -2.51, "RPBE": -1.56, "rev-vdW-DF2": -2.14, "HSE06": -2.21}, {"member": "2.3 per nm², or 1/2 for each (1×1) cell of the unreconstructed face", "note": "The added atoms lie on the surface, and break none of its back bonds. Still whole: 0 of the 3 HCl.", "r²SCAN+rVV10": -2.46, "RPBE": -1.53, "rev-vdW-DF2": -2.11, "HSE06": -2.15}, {"member": "3.1 per nm², or 2/3 for each (1×1) cell of the unreconstructed face", "note": "The added atoms lie on the surface, and break none of its back bonds. Still whole: 0 of the 4 HCl.", "r²SCAN+rVV10": -2.35, "RPBE": -1.4, "rev-vdW-DF2": -2.0, "HSE06": -2.02}, {"member": "4.7 per nm², or 1 for each (1×1) cell of the unreconstructed face", "note": "The added atoms lie on the surface, and break none of its back bonds. Still whole: 0 of the 6 HCl.", "r²SCAN+rVV10": -2.15, "RPBE": -1.17, "rev-vdW-DF2": -1.83, "HSE06": -1.81}, {"member": "7.0 per nm², or 3/2 for each (1×1) cell of the unreconstructed face", "note": "Back bonds broken in the cell: 2. Added atoms that lie beneath a neighbour, other than H on N, O or a halogen: 0. Still whole: 2 of the 9 HCl. New bonds among the surface's own atoms: 1 Sn–O. Formed, and still on the surface: 1 H₂O (1 bonded to an atom of the surface).", "r²SCAN+rVV10": -1.6, "RPBE": -0.81, "rev-vdW-DF2": -1.36, "HSE06": -1.3}], "agreement": {"margin": 0.03, "all methods": {"on_each_member's_sign": {"agree": 6, "disagree": 0}, "on_each_pair's_order": {"agree": 12, "disagree": 0, "too_close_to_tell": 3}}, "RPBE against r²SCAN+rVV10": {"on_each_member's_sign": {"agree": 6, "disagree": 0}, "on_each_pair's_order": {"agree": 12, "disagree": 0, "too_close_to_tell": 3}, "mean_difference": 0.922, "mean_absolute_difference_as_percent_of_the_mean_size": 40.8, "mean_absolute_difference_in_changes_between_members_as_percent_of_their_mean_size": 18.3}, "rev-vdW-DF2 against r²SCAN+rVV10": {"on_each_member's_sign": {"agree": 6, "disagree": 0}, "on_each_pair's_order": {"agree": 12, "disagree": 0, "too_close_to_tell": 3}, "mean_difference": 0.33, "mean_absolute_difference_as_percent_of_the_mean_size": 14.6, "mean_absolute_difference_in_changes_between_members_as_percent_of_their_mean_size": 13.2}, "HSE06 against r²SCAN+rVV10": {"on_each_member's_sign": {"agree": 6, "disagree": 0}, "on_each_pair's_order": {"agree": 14, "disagree": 0, "too_close_to_tell": 1}, "mean_difference": 0.315, "mean_absolute_difference_as_percent_of_the_mean_size": 14.0, "mean_absolute_difference_in_changes_between_members_as_percent_of_their_mean_size": 5.2}}}, {"quantity": "the rise of the vacuum level over the slab's inside, in eV", "methods_and_checks": [{"for": ["0.8 per nm², or 1/6 for each (1×1) cell of the unreconstructed face", "1.6 per nm², or 1/3 for each (1×1) cell of the unreconstructed face", "2.3 per nm², or 1/2 for each (1×1) cell of the unreconstructed face", "3.1 per nm², or 2/3 for each (1×1) cell of the unreconstructed face", "4.7 per nm², or 1 for each (1×1) cell of the unreconstructed face"], "about": "r²SCAN+rVV10, on the lowest structures that a search on learned potentials and DFT's relaxations found. A mean or a change counts from the starting surface. RPBE, rev-vdW-DF2 and HSE06 are single points on the r²SCAN+rVV10 structures and lattice, and of those only rev-vdW-DF2 has dispersion. The cell keeps the untreated lattice, so a modified layer can be strained. Energies have no zero-point, thermal or spin–orbit terms, and none is a barrier. These values haven't been checked against measurements."}, {"for": ["7.0 per nm², or 3/2 for each (1×1) cell of the unreconstructed face"], "about": "r²SCAN+rVV10, on the lowest structures that a search on learned potentials and DFT's relaxations found. A mean or a change counts from the starting surface. RPBE, rev-vdW-DF2 and HSE06 are single points on the r²SCAN+rVV10 structures and lattice, and of those only rev-vdW-DF2 has dispersion. The cell keeps the untreated lattice, so a modified layer can be strained. Energies have no zero-point, thermal or spin–orbit terms, and none is a barrier. These values haven't been checked against measurements. A rebuilt layer's shift of levels depends on the structure that its search ended in, which all the methods share. In 76 such layers a second search moved it by a mean 22% (0.24 eV) in r²SCAN+rVV10, and by up to 2 eV, with a change of sign. It moved 78 plain overlayers' shifts by a mean 4%, and seven of those by 0.05 to 0.5 eV."}], "members": [{"member": "0.8 per nm², or 1/6 for each (1×1) cell of the unreconstructed face", "r²SCAN+rVV10": -0.01, "RPBE": 0.03, "rev-vdW-DF2": 0.0, "HSE06": -0.01}, {"member": "1.6 per nm², or 1/3 for each (1×1) cell of the unreconstructed face", "r²SCAN+rVV10": -0.03, "RPBE": 0.03, "rev-vdW-DF2": -0.02, "HSE06": -0.05}, {"member": "2.3 per nm², or 1/2 for each (1×1) cell of the unreconstructed face", "r²SCAN+rVV10": 0.02, "RPBE": 0.1, "rev-vdW-DF2": 0.03, "HSE06": 0.0}, {"member": "3.1 per nm², or 2/3 for each (1×1) cell of the unreconstructed face", "r²SCAN+rVV10": 0.01, "RPBE": 0.1, "rev-vdW-DF2": 0.01, "HSE06": -0.02}, {"member": "4.7 per nm², or 1 for each (1×1) cell of the unreconstructed face", "r²SCAN+rVV10": 0.01, "RPBE": 0.12, "rev-vdW-DF2": 0.0, "HSE06": -0.02}, {"member": "7.0 per nm², or 3/2 for each (1×1) cell of the unreconstructed face", "r²SCAN+rVV10": 0.36, "RPBE": 0.47, "rev-vdW-DF2": 0.33, "HSE06": 0.36}], "agreement": {"margin": 0.03, "all methods": {"on_each_member's_sign": {"agree": 1, "disagree": 0, "too_close_to_tell": 5}, "on_each_pair's_order": {"agree": 6, "disagree": 0, "too_close_to_tell": 9}}, "RPBE against r²SCAN+rVV10": {"on_each_member's_sign": {"agree": 1, "disagree": 0, "too_close_to_tell": 5}, "on_each_pair's_order": {"agree": 8, "disagree": 0, "too_close_to_tell": 7}, "mean_difference": 0.0817, "mean_absolute_difference_as_percent_of_the_mean_size": 111.4, "mean_absolute_difference_in_changes_between_members_as_percent_of_their_mean_size": 25.0}, "rev-vdW-DF2 against r²SCAN+rVV10": {"on_each_member's_sign": {"agree": 1, "disagree": 0, "too_close_to_tell": 5}, "on_each_pair's_order": {"agree": 6, "disagree": 0, "too_close_to_tell": 9}, "mean_difference": -0.00167, "mean_absolute_difference_as_percent_of_the_mean_size": 15.9, "mean_absolute_difference_in_changes_between_members_as_percent_of_their_mean_size": 13.2}, "HSE06 against r²SCAN+rVV10": {"on_each_member's_sign": {"agree": 1, "disagree": 0, "too_close_to_tell": 5}, "on_each_pair's_order": {"agree": 6, "disagree": 0, "too_close_to_tell": 9}, "mean_difference": -0.0167, "mean_absolute_difference_as_percent_of_the_mean_size": 22.7, "mean_absolute_difference_in_changes_between_members_as_percent_of_their_mean_size": 11.8}}}, {"quantity": "the energy to take off H₂O(g), in eV", "methods_and_checks": ["r²SCAN+rVV10. Each value is one local removal from the lowest structure that a search found, with ligands from within 5 Å. What stays behind was only relaxed, so a value is an upper bound, and can jump by several eV between members with the atom that was within reach and how well its hole heals. All the methods share those structures, so their agreement doesn't make such a jump a trend in etching. None has been checked against a measurement. RPBE, rev-vdW-DF2 and HSE06 are single points on the r²SCAN+rVV10 structures and lattice, and of those only rev-vdW-DF2 has dispersion. The cell keeps the untreated lattice, so a modified layer can be strained. Energies have no zero-point, thermal or spin–orbit terms, and none is a barrier."], "members": [{"member": "1.6 per nm², or 1/3 for each (1×1) cell of the unreconstructed face", "note": "Bonds cut: 3 Sn–O and 2 O–H. It had none of its 2 ligands, and took 2 from other atoms. With the rest in its lowest known form it would be 2.69 eV in r²SCAN+rVV10.", "r²SCAN+rVV10": 4.99, "RPBE": 3.92, "rev-vdW-DF2": 4.43, "HSE06": 4.7}, {"member": "2.3 per nm², or 1/2 for each (1×1) cell of the unreconstructed face", "note": "Bonds cut: 2 Sn–O and 2 O–H. It had none of its 2 ligands, and took 2 from other atoms.", "r²SCAN+rVV10": 3.83, "RPBE": 2.71, "rev-vdW-DF2": 3.37, "HSE06": 3.43}, {"member": "3.1 per nm², or 2/3 for each (1×1) cell of the unreconstructed face", "note": "Bonds cut: 2 Sn–O and 1 O–H. It had 1 of its 2 ligands, and took 1 from other atoms.", "r²SCAN+rVV10": 3.7, "RPBE": 2.58, "rev-vdW-DF2": 3.24, "HSE06": 3.3}, {"member": "4.7 per nm², or 1 for each (1×1) cell of the unreconstructed face", "note": "Bonds cut: 2 Sn–O and 1 O–H. It had 1 of its 2 ligands, and took 1 from other atoms.", "r²SCAN+rVV10": 1.94, "RPBE": 0.92, "rev-vdW-DF2": 1.62, "HSE06": 1.6}, {"member": "7.0 per nm², or 3/2 for each (1×1) cell of the unreconstructed face", "note": "Bonds cut: 2 Sn–O and 1 Cl–H. It had 1 of its 2 ligands, and took 1 from other atoms.", "r²SCAN+rVV10": 0.73, "RPBE": 0.48, "rev-vdW-DF2": 0.64, "HSE06": 0.6}], "agreement": {"margin": 0.03, "all methods": {"on_each_member's_sign": {"agree": 5, "disagree": 0}, "on_each_pair's_order": {"agree": 10, "disagree": 0}}, "RPBE against r²SCAN+rVV10": {"on_each_member's_sign": {"agree": 5, "disagree": 0}, "on_each_pair's_order": {"agree": 10, "disagree": 0}, "mean_difference": -0.916, "mean_absolute_difference_as_percent_of_the_mean_size": 30.2, "mean_absolute_difference_in_changes_between_members_as_percent_of_their_mean_size": 17.7}, "rev-vdW-DF2 against r²SCAN+rVV10": {"on_each_member's_sign": {"agree": 5, "disagree": 0}, "on_each_pair's_order": {"agree": 10, "disagree": 0}, "mean_difference": -0.378, "mean_absolute_difference_as_percent_of_the_mean_size": 12.4, "mean_absolute_difference_in_changes_between_members_as_percent_of_their_mean_size": 10.4}, "HSE06 against r²SCAN+rVV10": {"on_each_member's_sign": {"agree": 5, "disagree": 0}, "on_each_pair's_order": {"agree": 10, "disagree": 0}, "mean_difference": -0.312, "mean_absolute_difference_as_percent_of_the_mean_size": 10.3, "mean_absolute_difference_in_changes_between_members_as_percent_of_their_mean_size": 6.2}}}, {"quantity": "the energy to take off SnCl₄(g), in eV", "methods_and_checks": ["r²SCAN+rVV10. Each value is one local removal from the lowest structure that a search found, with ligands from within 5 Å. What stays behind was only relaxed, so a value is an upper bound, and can jump by several eV between members with the atom that was within reach and how well its hole heals. All the methods share those structures, so their agreement doesn't make such a jump a trend in etching. None has been checked against a measurement. RPBE, rev-vdW-DF2 and HSE06 are single points on the r²SCAN+rVV10 structures and lattice, and of those only rev-vdW-DF2 has dispersion. The cell keeps the untreated lattice, so a modified layer can be strained. Energies have no zero-point, thermal or spin–orbit terms, and none is a barrier."], "members": [{"member": "3.1 per nm², or 2/3 for each (1×1) cell of the unreconstructed face", "note": "Bonds cut: 6 Sn–O and 4 Sn–Cl. It had none of its 4 ligands, and took 4 from other atoms.", "r²SCAN+rVV10": 8.07, "RPBE": 3.91, "rev-vdW-DF2": 6.65, "HSE06": 6.43}, {"member": "4.7 per nm², or 1 for each (1×1) cell of the unreconstructed face", "note": "Bonds cut: 6 Sn–O and 4 Sn–Cl. It had none of its 4 ligands, and took 4 from other atoms.", "r²SCAN+rVV10": 6.57, "RPBE": 2.17, "rev-vdW-DF2": 5.27, "HSE06": 4.81}, {"member": "7.0 per nm², or 3/2 for each (1×1) cell of the unreconstructed face", "note": "Bonds cut: 6 Sn–O, 1 Cl–H and 2 Sn–Cl. It had none of its 4 ligands, and took 4 from other atoms.", "r²SCAN+rVV10": 4.14, "RPBE": 0.51, "rev-vdW-DF2": 3.12, "HSE06": 2.61}], "agreement": {"margin": 0.03, "all methods": {"on_each_member's_sign": {"agree": 3, "disagree": 0}, "on_each_pair's_order": {"agree": 3, "disagree": 0}}, "RPBE against r²SCAN+rVV10": {"on_each_member's_sign": {"agree": 3, "disagree": 0}, "on_each_pair's_order": {"agree": 3, "disagree": 0}, "mean_difference": -4.06, "mean_absolute_difference_as_percent_of_the_mean_size": 64.9, "mean_absolute_difference_in_changes_between_members_as_percent_of_their_mean_size": 19.6}, "rev-vdW-DF2 against r²SCAN+rVV10": {"on_each_member's_sign": {"agree": 3, "disagree": 0}, "on_each_pair's_order": {"agree": 3, "disagree": 0}, "mean_difference": -1.25, "mean_absolute_difference_as_percent_of_the_mean_size": 19.9, "mean_absolute_difference_in_changes_between_members_as_percent_of_their_mean_size": 10.2}, "HSE06 against r²SCAN+rVV10": {"on_each_member's_sign": {"agree": 3, "disagree": 0}, "on_each_pair's_order": {"agree": 3, "disagree": 0}, "mean_difference": -1.64, "mean_absolute_difference_as_percent_of_the_mean_size": 26.3, "mean_absolute_difference_in_changes_between_members_as_percent_of_their_mean_size": 5.9}}}]}